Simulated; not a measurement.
{"subject": "Diffusion of Ta along the Σ13 (31-40)[0001] symmetric tilt boundary of Ru (hcp)", "series": ["Solutes and the host's own atoms diffusing along the Σ13 (31-40)[0001] symmetric tilt boundary of Ru (hcp), in which the moving element changes", "Diffusion of Ta along grain boundaries of Ru (hcp), in which the boundary changes", "Diffusion of Ta along the Σ13 (31-40)[0001] symmetric tilt boundary of metals, in which the host changes"], "method": "Plane-wave PAW r²SCAN, at a cutoff of 450 eV, with no spin–orbit coupling, zero-point energy, tunnelling or entropy. The periodic cell has 144 sites and one defect, 8.5 Å from its images. Its size is fixed, as are the atoms at its second boundary, 12.0 Å away. The perfect crystal's cell has 96 sites, and meshes that are about as dense. A learned potential proposed the defect's forms and the hops between them, some of several atoms at once, within about 4.5 Å of the boundary. An optimiser of ours then relaxed on r²SCAN's forces the forms that might be lowest, and the forms and saddles of the lowest routes, aiming at 0.03 eV/Å, on 5 k-points and with a Gaussian smearing of 0.25 eV. Those runs had no spin. It passed by those of the host's hops that the potential, corrected by the case's DFT results, put about 0.3 eV or more under their route's top. Hops in which atoms pass from site to site in a ring round the cell were left out. Each relaxed hop was traced from end to end, in steps that move no atom by more than about 1 Å, so a short one may have no points but its ends and its top. No frequencies were calculated. Each energy is a single point on 30 k-points, with a search for lower electronic states, extrapolated from a smearing of 0.15 eV. There the program solves a few k-points and interpolates to the rest, and the search's trials take a coarser mesh. The other methods are such single points on r²SCAN's deciding structures, on 30 k-points, scaled to their own volume of Ru: PBEsol (360 eV, lengths × 0.9954) and RPBE (360 eV, lengths × 1.0116). Lengths, charges and moments are r²SCAN's. A route is a chain of hops that carries Ta on without end, at least partly along the named direction, and its migration barrier is its highest point over that defect's lowest form. A guest and its vacancy or extra atom travel together, within about half the cell's width, so routes on which they part are left out. Each activation energy counts from the lowest state in its own cell, so where the boundary binds the mover it can have a higher one than the crystal and still carry more. An activation energy adds the cost of forming that defect from the lowest state of Ta in the same cell, with the host's atoms taken from or given to the perfect crystal.", "known_errors": "In random cases without a gap, a second search, twice as hard and on another potential, changed the easiest direction's value by 0.03 eV on average (2% of the mean value), and by over 0.1 eV in 4 of 32, and the other direction's by 0.02 eV on average (1% of the mean value), and by over 0.1 eV in 3 of 32. In tests, mostly of metals' grain boundaries, a new search in a cell of about twice the area changed the easiest direction's value by 0.15 eV on average (8% of the mean value), and by over 0.1 eV in 7 of 12, and the other direction's by 0.13 eV on average (6% of the mean value), and by over 0.1 eV in 3 of 11. One ordered boundary or interface at 0 K isn't a real one, which is more disordered and has many routes.", "lab_check": "This sort missed its lab check, of activation energies in metals. Differences between guests in one metal were off by 0.41 eV, or 148% of their measured size. Differences between metals' self-diffusion were off by 0.50 eV, or 54% of their measured size. Most guests' measurements are of the triple product, which includes segregation, and were compared with the route's top over the guest in the perfect crystal. The median of three of our higher-energy boundaries stood for a polycrystal. Each was taken in its easiest direction, though a real polycrystal needs the harder ones too.", "clean_boundary": {"method": "r²SCAN", "crystal": "hcp", "sigma": 13, "disorientation_deg": 27.8, "work_of_separation_J_m2": 5.06, "roomiest_hole_radius_A": 1.99, "roomiest_hole_radius_in_the_bulk_A": 1.89, "repeat_in_coincidence_cells": 1, "found_by": "A search of 13,219 trials on interatomic potentials, ranked by the learned PET-MAD, varied the grains' slide, the boundary's number of atoms and its repeat, at the crystal's composition. r²SCAN relaxed the lowest candidates, and this is the lowest of those that ended soundly, or the simplest that ties with it."}, "doubts": ["Some of these results are doubtful; see the notes after them."], "in_the_perfect_crystal": [{"defect": "Ta on a site", "searched": {"PET-MAD": {"starts": 5, "forms": 1}, "r²SCAN": {"forms": 1}}, "forms": [{"form": "A", "Ta": {"neighbours_A": {"Ru": [2.68, 2.68, 2.68, 2.68, 2.68, 2.68, 2.74, 2.74, 2.74, 2.74, 2.74, 2.74]}, "next_atom_beyond_those_A": 3.78, "Voronoi_volume_A3": 14.0, "from_the_nearest_Ru_site_A": 0.0, "Bader_charge_e": 1.4}, "over_the_lowest_form_eV": {"r²SCAN": 0.0}}], "lowest_form_over_the_lowest_state_of_Ta_here_eV": {"r²SCAN": 0.0, "PBEsol": 0.0, "RPBE": 0.0}}, {"defect": "Ta in place of Ru, with one Ru vacancy", "searched": {"PET-MAD": {"starts": 40, "forms": 14, "paths": 50}, "r²SCAN": {"forms": 7, "paths": 3, "further_tops_looked_at": 2}}, "forms": [{"form": "A", "Ta": {"neighbours_A": {"Ru": [2.63, 2.63, 2.66, 2.66, 2.73, 2.74, 2.74, 2.75, 2.75, 2.79, 2.79]}, "next_atom_beyond_those_A": 3.68, "Voronoi_volume_A3": 15.4, "from_the_nearest_Ru_site_A": 0.13, "Bader_charge_e": 1.39}, "emptiest_Ru_site_before_it_was_emptied": {"neighbours_A": {"Ru": [2.64, 2.64, 2.64, 2.64, 2.64, 2.64, 2.7, 2.7, 2.7, 2.7, 2.7, 2.7]}, "next_atom_beyond_those_A": 3.78, "Voronoi_volume_A3": 13.5}, "nearest_atom_to_that_site_now_A": 2.51, "Ta_to_that_A": 2.51, "over_the_lowest_form_eV": {"r²SCAN": 0.0}}, {"form": "B", "Ta": {"neighbours_A": {"Ru": [2.67, 2.67, 2.68, 2.69, 2.69, 2.71, 2.71, 2.73, 2.73, 2.74, 2.75, 2.75]}, "next_atom_beyond_those_A": 3.75, "Voronoi_volume_A3": 14.1, "from_the_nearest_Ru_site_A": 0.03, "Bader_charge_e": 1.41}, "emptiest_Ru_site_before_it_was_emptied": {"neighbours_A": {"Ru": [2.64, 2.64, 2.64, 2.64, 2.64, 2.64, 2.7, 2.7, 2.7, 2.7, 2.7, 2.7]}, "next_atom_beyond_those_A": 3.78, "Voronoi_volume_A3": 13.5}, "nearest_atom_to_that_site_now_A": 2.56, "Ta_to_that_A": 5.02, "over_the_lowest_form_eV": {"r²SCAN": 0.03}}, {"form": "C", "Ta": {"neighbours_A": {"Ru": [2.64, 2.64, 2.67, 2.68, 2.68, 2.71, 2.72, 2.72, 2.77, 2.79, 2.86]}, "next_atom_beyond_those_A": 3.66, "Voronoi_volume_A3": 15.4, "from_the_nearest_Ru_site_A": 0.12, "Bader_charge_e": 1.38}, "emptiest_Ru_site_before_it_was_emptied": {"neighbours_A": {"Ru": [2.64, 2.64, 2.64, 2.64, 2.64, 2.64, 2.7, 2.7, 2.7, 2.7, 2.7, 2.7]}, "next_atom_beyond_those_A": 3.78, "Voronoi_volume_A3": 13.5}, "nearest_atom_to_that_site_now_A": 2.59, "Ta_to_that_A": 2.59, "over_the_lowest_form_eV": {"r²SCAN": 0.07}}, {"form": "D", "Ta": {"neighbours_A": {"Ru": [2.67, 2.67, 2.67, 2.67, 2.68, 2.68, 2.73, 2.73, 2.74, 2.74, 2.76, 2.76]}, "next_atom_beyond_those_A": 3.77, "Voronoi_volume_A3": 14.0, "from_the_nearest_Ru_site_A": 0.0, "Bader_charge_e": 1.42}, "emptiest_Ru_site_before_it_was_emptied": {"neighbours_A": {"Ru": [2.64, 2.64, 2.64, 2.64, 2.64, 2.64, 2.7, 2.7, 2.7, 2.7, 2.7, 2.7]}, "next_atom_beyond_those_A": 3.78, "Voronoi_volume_A3": 13.5}, "nearest_atom_to_that_site_now_A": 2.61, "Ta_to_that_A": 5.41, "over_the_lowest_form_eV": {"r²SCAN": 0.09}}, {"form": "E", "Ta": {"neighbours_A": {"Ru": [2.67, 2.67, 2.68, 2.68, 2.68, 2.68, 2.73, 2.73, 2.74, 2.74, 2.75, 2.75]}, "next_atom_beyond_those_A": 3.77, "Voronoi_volume_A3": 14.0, "from_the_nearest_Ru_site_A": 0.0, "Bader_charge_e": 1.4}, "emptiest_Ru_site_before_it_was_emptied": {"neighbours_A": {"Ru": [2.64, 2.64, 2.64, 2.64, 2.64, 2.64, 2.7, 2.7, 2.7, 2.7, 2.7, 2.7]}, "next_atom_beyond_those_A": 3.78, "Voronoi_volume_A3": 13.5}, "nearest_atom_to_that_site_now_A": 2.61, "Ta_to_that_A": 4.68, "over_the_lowest_form_eV": {"r²SCAN": 0.14}}], "lowest_form_over_the_lowest_state_of_Ta_here_eV": {"r²SCAN": 2.72, "PBEsol": 2.92, "RPBE": 2.57}, "main_hops": [{"hop": 1, "between_forms": ["C", "C"], "atoms_that_move_A": [["Ta", 2.47]], "Ta_at_the_top": {"neighbours_A": {"Ru": [2.44, 2.48, 2.48, 2.52, 2.89, 2.89, 2.89, 2.89]}, "next_atom_beyond_those_A": 3.5, "Voronoi_volume_A3": 17.3, "Bader_charge_e": 1.38}, "top_over_its_two_ends_eV": {"r²SCAN": [1.54, 1.54]}, "top_over_the_lowest_form_eV": {"r²SCAN": 1.62}}, {"hop": 2, "between_forms": ["one that isn't listed", "C"], "atoms_that_move_A": [["Ru", 2.66]], "Ru_at_the_top": {"neighbours_A": {"Ru": [2.4, 2.45, 2.45, 2.54, 2.8, 2.8, 2.86, 2.86]}, "next_atom_beyond_those_A": 3.42, "Voronoi_volume_A3": 16.8, "Bader_charge_e": 0.07}, "top_over_the_lowest_form_eV": {"r²SCAN": 2.32}}, {"hop": 3, "between_forms": ["E", "C"], "atoms_that_move_A": [["Ru", 2.64]], "Ru_at_the_top": {"neighbours_A": {"Ru": [2.39, 2.44, 2.44, 2.55, 2.81, 2.81, 2.82, 2.82]}, "next_atom_beyond_those_A": 3.47, "Voronoi_volume_A3": 16.8, "Bader_charge_e": 0.07}, "top_over_its_two_ends_eV": {"r²SCAN": [2.24, 2.3]}, "top_over_the_lowest_form_eV": {"r²SCAN": 2.37}}], "lowest_route_in_any_direction": {"hops_in_a_repeat": 6, "repeat_A": 2.7, "highest_hop": 3, "migration_barrier_eV": {"r²SCAN": 2.37, "PBEsol": 2.44, "RPBE": 2.18}}}, {"defect": "Ta as an interstitial, or on a site beside an interstitial Ru atom", "not_calculated": "The learned potential put this defect's forms, and any routes that it found, over 1 eV above another's."}], "at_the_boundary": [{"defect": "Ta on a site", "searched": {"PET-MAD": {"starts": 29, "forms": 13}, "r²SCAN": {"forms": 1}}, "forms": [{"form": "A", "Ta": {"height_A": 0.77, "neighbours_A": {"Ru": [2.68, 2.73, 2.8, 2.81, 2.82, 2.83, 2.83, 2.83, 2.88, 3.02, 3.02, 3.08, 3.1, 3.28, 3.49]}, "next_atom_beyond_those_A": 3.84, "Voronoi_volume_A3": 16.3, "from_the_nearest_Ru_site_A": 0.21, "Bader_charge_e": 1.39}, "over_the_lowest_form_eV": {"r²SCAN": 0.0}}], "lowest_form_over_the_lowest_state_of_Ta_here_eV": {"r²SCAN": 0.0, "PBEsol": 0.0, "RPBE": 0.0}}, {"defect": "Ta in place of Ru, with one Ru vacancy", "searched": {"PET-MAD": {"starts": 292, "forms": 262, "paths": 485}, "r²SCAN": {"forms": 21, "paths": 14, "further_tops_looked_at": 8}}, "forms": [{"form": "A", "Ta": {"height_A": 0.76, "neighbours_A": {"Ru": [2.68, 2.73, 2.77, 2.8, 2.82, 2.83, 2.84, 2.85, 2.87, 2.99, 3.0, 3.08, 3.09, 3.25, 3.44]}, "next_atom_beyond_those_A": 3.86, "Voronoi_volume_A3": 16.2, "from_the_nearest_Ru_site_A": 0.23, "Bader_charge_e": 1.37}, "emptiest_Ru_site_before_it_was_emptied": {"height_A": 0.56, "neighbours_A": {"Ru": [2.4, 2.46, 2.55, 2.61, 2.61, 2.64, 2.64, 2.64, 2.83, 3.13, 3.13]}, "next_atom_beyond_those_A": 3.53, "Voronoi_volume_A3": 13.9}, "nearest_atom_to_that_site_now_A": 2.18, "Ta_to_that_A": 3.87, "over_the_lowest_form_eV": {"r²SCAN": 0.0}}, {"form": "B", "Ta": {"height_A": 0.77, "neighbours_A": {"Ru": [2.69, 2.7, 2.71, 2.74, 2.78, 2.78, 2.81, 2.82, 2.89, 3.0, 3.03, 3.08, 3.22, 3.46]}, "next_atom_beyond_those_A": 3.83, "Voronoi_volume_A3": 16.1, "from_the_nearest_Ru_site_A": 0.21, "Bader_charge_e": 1.37}, "emptiest_Ru_site_before_it_was_emptied": {"height_A": 0.56, "neighbours_A": {"Ru": [2.4, 2.46, 2.55, 2.61, 2.61, 2.64, 2.64, 2.64, 2.83, 3.13, 3.13]}, "next_atom_beyond_those_A": 3.53, "Voronoi_volume_A3": 13.9}, "nearest_atom_to_that_site_now_A": 2.18, "Ta_to_that_A": 3.05, "over_the_lowest_form_eV": {"r²SCAN": 0.04}}, {"form": "C", "Ta": {"height_A": 0.66, "neighbours_A": {"Ru": [2.73, 2.73, 2.77, 2.77, 2.77, 2.78, 2.8, 2.95, 2.96, 3.03, 3.09, 3.17]}, "next_atom_beyond_those_A": 3.62, "Voronoi_volume_A3": 17.5, "from_the_nearest_Ru_site_A": 0.38, "Bader_charge_e": 1.37}, "emptiest_Ru_site_before_it_was_emptied": {"height_A": 0.56, "neighbours_A": {"Ru": [2.4, 2.46, 2.55, 2.61, 2.61, 2.64, 2.64, 2.64, 2.83, 3.13, 3.13]}, "next_atom_beyond_those_A": 3.53, "Voronoi_volume_A3": 13.9}, "nearest_atom_to_that_site_now_A": 2.12, "Ta_to_that_A": 2.12, "over_the_lowest_form_eV": {"r²SCAN": 0.1}}, {"form": "D", "Ta": {"height_A": 0.62, "neighbours_A": {"Ru": [2.57, 2.62, 2.62, 2.77, 2.81, 2.81, 2.84, 2.84, 2.86, 2.96, 3.11]}, "next_atom_beyond_those_A": 3.4, "Voronoi_volume_A3": 16.1, "from_the_nearest_Ru_site_A": 0.29, "Bader_charge_e": 1.34}, "emptiest_Ru_site_before_it_was_emptied": {"height_A": 0.56, "neighbours_A": {"Ru": [2.4, 2.46, 2.55, 2.61, 2.61, 2.64, 2.64, 2.64, 2.83, 3.13, 3.13]}, "next_atom_beyond_those_A": 3.53, "Voronoi_volume_A3": 13.9}, "nearest_atom_to_that_site_now_A": 2.18, "Ta_to_that_A": 2.58, "over_the_lowest_form_eV": {"r²SCAN": 0.24}}, {"form": "E", "Ta": {"height_A": 0.58, "neighbours_A": {"Ru": [2.42, 2.55, 2.56, 2.65, 2.65, 2.67, 2.69, 2.69, 2.9, 3.09, 3.09]}, "next_atom_beyond_those_A": 3.48, "Voronoi_volume_A3": 14.4, "from_the_nearest_Ru_site_A": 0.03, "Bader_charge_e": 1.35}, "emptiest_Ru_site_before_it_was_emptied": {"height_A": 0.56, "neighbours_A": {"Ru": [2.4, 2.46, 2.55, 2.61, 2.61, 2.64, 2.64, 2.64, 2.83, 3.13, 3.13]}, "next_atom_beyond_those_A": 3.53, "Voronoi_volume_A3": 13.9}, "nearest_atom_to_that_site_now_A": 2.16, "Ta_to_that_A": 5.03, "over_the_lowest_form_eV": {"r²SCAN": 0.69}}, {"form": "F", "Ta": {"height_A": 0.64, "neighbours_A": {"Ru": [2.56, 2.63, 2.66, 2.67, 2.68, 2.73, 2.73, 2.78, 2.83, 2.84]}, "next_atom_beyond_those_A": 3.64, "Voronoi_volume_A3": 16.2, "from_the_nearest_Ru_site_A": 0.15, "Bader_charge_e": 1.34}, "emptiest_Ru_site_before_it_was_emptied": {"height_A": 0.87, "neighbours_A": {"Ru": [2.46, 2.61, 2.61, 2.7, 2.7, 2.81, 2.82, 2.83, 2.84, 2.92, 2.92, 3.11]}, "next_atom_beyond_those_A": 3.49, "Voronoi_volume_A3": 14.9}, "nearest_atom_to_that_site_now_A": 2.29, "Ta_to_that_A": 2.47, "over_the_lowest_form_eV": {"r²SCAN": 0.78}}, {"form": "G", "Ta": {"height_A": 0.71, "neighbours_A": {"Ru": [2.56, 2.61, 2.67, 2.69, 2.82, 2.84, 2.93, 2.96, 3.01, 3.03, 3.05]}, "next_atom_beyond_those_A": 3.45, "Voronoi_volume_A3": 17.2, "from_the_nearest_Ru_site_A": 0.38, "Bader_charge_e": 1.35}, "emptiest_Ru_site_before_it_was_emptied": {"height_A": 0.67, "neighbours_A": {"Ru": [2.6, 2.61, 2.61, 2.64, 2.64, 2.66, 2.66, 2.68, 2.69, 2.69, 2.78]}, "next_atom_beyond_those_A": 3.67, "Voronoi_volume_A3": 13.8}, "nearest_atom_to_that_site_now_A": 2.27, "Ta_to_that_A": 2.27, "over_the_lowest_form_eV": {"r²SCAN": 1.12}}, {"form": "H", "Ta": {"height_A": 0.6, "neighbours_A": {"Ru": [2.44, 2.52, 2.54, 2.65, 2.65, 2.68, 2.68, 2.71, 2.85]}, "next_atom_beyond_those_A": 3.13, "Voronoi_volume_A3": 14.4, "from_the_nearest_Ru_site_A": 0.03, "Bader_charge_e": 1.35}, "emptiest_Ru_site_before_it_was_emptied": {"height_A": 0.87, "neighbours_A": {"Ru": [2.46, 2.61, 2.61, 2.7, 2.7, 2.81, 2.82, 2.83, 2.84, 2.92, 2.92, 3.11]}, "next_atom_beyond_those_A": 3.49, "Voronoi_volume_A3": 14.9}, "nearest_atom_to_that_site_now_A": 2.32, "Ta_to_that_A": 4.92, "over_the_lowest_form_eV": {"r²SCAN": 1.15}}], "lowest_form_over_the_lowest_state_of_Ta_here_eV": {"r²SCAN": 1.48, "PBEsol": 1.56, "RPBE": 1.38}, "main_hops": [{"hop": 1, "between_forms": ["F", "G"], "atoms_that_move_A": [["Ta", 2.14]], "Ta_at_the_top": {"height_A": 0.62, "neighbours_A": {"Ru": [2.52, 2.56, 2.56, 2.6, 2.68]}, "next_atom_beyond_those_A": 2.97, "Voronoi_volume_A3": 17.4, "Bader_charge_e": 1.38}, "top_over_its_two_ends_eV": {"r²SCAN": [0.7, 0.36]}, "top_over_the_lowest_form_eV": {"r²SCAN": 1.48}}, {"hop": 2, "between_forms": ["D", "E"], "atoms_that_move_A": [["Ta", 2.61], ["Ru", 2.28]], "Ta_at_the_top": {"height_A": 0.31, "neighbours_A": {"Ru": [2.43, 2.48, 2.51, 2.51, 2.68, 2.75, 2.75]}, "next_atom_beyond_those_A": 3.05, "Voronoi_volume_A3": 15.4, "Bader_charge_e": 1.31}, "top_over_its_two_ends_eV": {"r²SCAN": [1.46, 1.01]}, "top_over_the_lowest_form_eV": {"r²SCAN": 1.71}}, {"hop": 3, "between_forms": ["D", "G"], "atoms_that_move_A": [["Ru", 2.67]], "Ru_at_the_top": {"height_A": 0.18, "neighbours_A": {"Ru": [2.35, 2.43, 2.62, 2.71, 2.8, 2.97], "Ta": [2.51]}, "next_atom_beyond_those_A": 3.09, "Voronoi_volume_A3": 16.3, "Bader_charge_e": -0.16}, "top_over_its_two_ends_eV": {"r²SCAN": [1.49, 0.61]}, "top_over_the_lowest_form_eV": {"r²SCAN": 1.73}}, {"hop": 4, "between_forms": ["one that isn't listed", "G"], "atoms_that_move_A": [["Ru", 2.45]], "Ru_at_the_top": {"height_A": 0.62, "neighbours_A": {"Ru": [2.46, 2.52, 2.53, 2.59, 2.79, 2.97], "Ta": [2.74]}, "next_atom_beyond_those_A": 3.18, "Voronoi_volume_A3": 17.4, "Bader_charge_e": -0.1}, "top_over_the_lowest_form_eV": {"r²SCAN": 2.0}}, {"hop": 5, "between_forms": ["E", "H"], "atoms_that_move_A": [["Ru", 2.75]], "Ru_at_the_top": {"height_A": 0.46, "neighbours_A": {"Ru": [2.39, 2.47, 2.47, 2.47, 2.66, 2.66, 2.8, 2.96, 2.96]}, "next_atom_beyond_those_A": 3.21, "Voronoi_volume_A3": 15.9, "Bader_charge_e": -0.0}, "top_over_its_two_ends_eV": {"r²SCAN": [1.36, 0.91]}, "top_over_the_lowest_form_eV": {"r²SCAN": 2.05}}, {"hop": 6, "between_forms": ["one that isn't listed", "one that isn't listed"], "atoms_that_move_A": [["Ru", 2.53], ["Ru", 2.53]], "Ru_at_the_top": {"height_A": 2.33, "neighbours_A": {"Ru": [2.45, 2.47, 2.55, 2.59, 2.62, 2.68, 2.73, 2.87]}, "next_atom_beyond_those_A": 3.22, "Voronoi_volume_A3": 15.8, "Bader_charge_e": 0.03}, "top_over_the_lowest_form_eV": {"r²SCAN": 2.07}}], "lowest_route_along_[0001]": {"hops_in_a_repeat": 8, "repeat_A": {"[0001]": 4.26, "[5-720]": 0.0}, "highest_hop": 3, "migration_barrier_eV": {"r²SCAN": 1.73, "PBEsol": 1.94, "RPBE": 1.66}}, "lowest_route_along_[5-720]": {"hops_in_a_repeat": 26, "repeat_A": {"[0001]": 0.0, "[5-720]": 9.75}, "highest_hop": 6, "migration_barrier_eV": {"r²SCAN": 2.07, "PBEsol": 2.25, "RPBE": 1.96}}}, {"defect": "Ta as an interstitial, or on a site beside an interstitial Ru atom", "searched": {"PET-MAD": {"starts": 171, "forms": 56, "paths": 734}, "r²SCAN": {"forms": 14, "paths": 15, "further_tops_looked_at": 7}}, "forms": [{"form": "A", "Ta": {"height_A": 0.72, "neighbours_A": {"Ru": [2.7, 2.75, 2.82, 2.83, 2.84, 2.84, 2.86, 2.87, 2.94, 3.06, 3.06, 3.14, 3.22, 3.3, 3.49]}, "next_atom_beyond_those_A": 3.84, "Voronoi_volume_A3": 17.0, "from_the_nearest_Ru_site_A": 0.27, "Bader_charge_e": 1.38}, "Ru_atom_farthest_off_a_site": {"height_A": 0.43, "neighbours_A": {"Ru": [2.12, 2.43, 2.51, 2.56, 2.57, 2.58, 2.59, 2.59, 2.67]}, "next_atom_beyond_those_A": 3.31, "Voronoi_volume_A3": 12.5, "from_the_nearest_Ru_site_A": 1.47}, "Ta_to_that_A": 4.43, "host_atoms_well_off_their_sites": 1, "over_the_lowest_form_eV": {"r²SCAN": 0.0}}, {"form": "B", "Ta": {"height_A": 2.14, "neighbours_A": {"Ru": [2.62, 2.68, 2.68, 2.68, 2.68, 2.69, 2.78, 2.79, 2.84, 2.9, 2.92]}, "next_atom_beyond_those_A": 3.23, "Voronoi_volume_A3": 15.3, "from_the_nearest_Ru_site_A": 0.1, "Bader_charge_e": 1.4}, "Ru_atom_farthest_off_a_site": {"height_A": 0.39, "neighbours_A": {"Ru": [2.19, 2.39, 2.44, 2.44, 2.54, 2.6, 2.65, 2.77]}, "next_atom_beyond_those_A": 2.87, "Voronoi_volume_A3": 12.7, "from_the_nearest_Ru_site_A": 1.48}, "Ta_to_that_A": 3.4, "host_atoms_well_off_their_sites": 1, "over_the_lowest_form_eV": {"r²SCAN": 0.72}}, {"form": "C", "Ta": {"height_A": 2.05, "neighbours_A": {"Ru": [2.54, 2.57, 2.61, 2.61, 2.69, 2.69, 2.71, 2.75, 2.75, 2.75, 2.8, 2.98]}, "next_atom_beyond_those_A": 3.6, "Voronoi_volume_A3": 13.8, "from_the_nearest_Ru_site_A": 0.25, "Bader_charge_e": 1.37}, "Ru_atom_farthest_off_a_site": {"height_A": 0.42, "neighbours_A": {"Ru": [2.14, 2.44, 2.55, 2.57, 2.58, 2.59, 2.59, 2.7], "Ta": [2.57]}, "next_atom_beyond_those_A": 3.27, "Voronoi_volume_A3": 12.6, "from_the_nearest_Ru_site_A": 1.48}, "Ta_to_that_A": 2.57, "host_atoms_well_off_their_sites": 1, "over_the_lowest_form_eV": {"r²SCAN": 1.03}}, {"form": "D", "Ta": {"height_A": 0.55, "neighbours_A": {"Ru": [2.28, 2.42, 2.44, 2.53, 2.58, 2.58, 2.62, 2.62, 2.85]}, "next_atom_beyond_those_A": 3.21, "Voronoi_volume_A3": 12.8, "from_the_nearest_Ru_site_A": 1.67, "Bader_charge_e": 1.23}, "over_the_lowest_form_eV": {"r²SCAN": 1.71}}], "lowest_form_over_the_lowest_state_of_Ta_here_eV": {"r²SCAN": 2.12, "PBEsol": 2.23, "RPBE": 1.99}, "main_hops": [{"hop": 1, "between_forms": ["C", "B"], "atoms_that_move_A": [["Ru", 2.76], ["Ta", 2.54], ["Ru", 2.26], ["Ru", 1.41]], "Ta_at_the_top": {"height_A": 1.72, "neighbours_A": {"Ru": [2.41, 2.5, 2.56, 2.58, 2.65, 2.69, 2.72, 2.86]}, "next_atom_beyond_those_A": 3.29, "Voronoi_volume_A3": 15.5, "Bader_charge_e": 1.37}, "top_over_its_two_ends_eV": {"r²SCAN": [0.51, 0.81]}, "top_over_the_lowest_form_eV": {"r²SCAN": 1.54}}, {"hop": 2, "between_forms": ["one that isn't listed", "D"], "atoms_that_move_A": [["Ru", 2.07], ["Ta", 1.93], ["Ru", 1.45], ["Ru", 1.24], ["Ru", 1.22]], "Ta_at_the_top": {"height_A": 1.07, "neighbours_A": {"Ru": [2.34, 2.47, 2.53, 2.54, 2.57, 2.68, 2.69, 2.7, 2.87, 2.91, 3.08]}, "next_atom_beyond_those_A": 3.47, "Voronoi_volume_A3": 13.6, "Bader_charge_e": 1.32}, "top_over_the_lowest_form_eV": {"r²SCAN": 1.89}}, {"hop": 3, "between_forms": ["A", "D"], "atoms_that_move_A": [["Ru", 2.5], ["Ru", 2.36], ["Ru", 1.61], ["Ta", 1.41]], "Ta_at_the_top": {"height_A": 0.51, "neighbours_A": {"Ru": [2.24, 2.43, 2.44, 2.54, 2.58, 2.6, 2.61, 2.62, 2.88]}, "next_atom_beyond_those_A": 3.2, "Voronoi_volume_A3": 12.8, "Bader_charge_e": 1.23}, "top_over_its_two_ends_eV": {"r²SCAN": [1.97, 0.26]}, "top_over_the_lowest_form_eV": {"r²SCAN": 1.97}}], "lowest_route_along_[0001]": {"hops_in_a_repeat": 4, "repeat_A": {"[0001]": 4.26, "[5-720]": 0.0}, "highest_hop": 1, "migration_barrier_eV": {"r²SCAN": 1.54, "PBEsol": 1.7, "RPBE": 1.46}}, "lowest_route_along_[5-720]": {"hops_in_a_repeat": 16, "repeat_A": {"[0001]": 0.0, "[5-720]": 9.75}, "highest_hop": 3, "migration_barrier_eV": {"r²SCAN": 1.97, "PBEsol": 2.06, "RPBE": 1.88}}}], "result": {"in the perfect crystal": {"carried_in_r²SCAN_by": "Ta in place of Ru, with one Ru vacancy", "activation_energy_eV": {"r²SCAN": 5.1, "PBEsol": 5.36, "RPBE": 4.74}}, "along [0001]": {"carried_in_r²SCAN_by": "Ta in place of Ru, with one Ru vacancy", "activation_energy_eV": {"r²SCAN": 3.21, "PBEsol": 3.5, "RPBE": 3.04}}, "along [5-720]": {"carried_in_r²SCAN_by": "Ta in place of Ru, with one Ru vacancy", "activation_energy_eV": {"r²SCAN": 3.54, "PBEsol": 3.82, "RPBE": 3.35}}, "segregation_energy_eV_negative_if_bound": {"r²SCAN": -0.89, "PBEsol": -1.0, "RPBE": -0.85}, "easiest_top_over_the_lowest_state_in_the_perfect_crystal_eV": {"r²SCAN": 2.31, "PBEsol": 2.49, "RPBE": 2.19}, "easiest_direction_less_the_perfect_crystal_eV": {"r²SCAN": -1.89, "PBEsol": -1.86, "RPBE": -1.7}, "agreement": "The methods agree on the sign. In r²SCAN, PBEsol and RPBE the activation energy is lower along the boundary. They span 0.19 eV, or 10% of the largest.", "with_the_segregation_energy_counted": {"about": "That difference plus the segregation energy is the change in the activation energy of the flux of Ta, while it's dilute and in equilibrium with the perfect crystal. A strongly bound one soon fills its sites, and then gains less.", "easiest_direction_less_the_perfect_crystal_eV": {"r²SCAN": -2.78, "PBEsol": -2.87, "RPBE": -2.55}, "agreement": "The methods agree on the sign. In r²SCAN, PBEsol and RPBE that flux has a lower activation energy along the boundary. They span 0.32 eV, or 11% of the largest."}, "log10_rates": {"about": "The common logarithm of (kT/h) exp(−E/kT), per second, with that activation energy as E. The prefactor is assumed, and entropies and correlation are left out, so it may be off by a few powers of ten.", "at_100_C": {"easiest direction": {"r²SCAN": -30.5, "PBEsol": -34.4, "RPBE": -28.2, "spread": 6.2}, "perfect crystal": {"r²SCAN": -56.0, "PBEsol": -59.5, "RPBE": -51.1, "spread": 8.4}}, "at_400_C": {"easiest direction": {"r²SCAN": -10.9, "PBEsol": -13.1, "RPBE": -9.6, "spread": 3.5}, "perfect crystal": {"r²SCAN": -25.0, "PBEsol": -27.0, "RPBE": -22.3, "spread": 4.7}}}}, "structures": {"of": "Ta in place of Ru, with one Ru vacancy, at the boundary, relaxed in r²SCAN", "cell_A": [[8.5247, 0.0, 0.0], [4.2623, 9.7498, 0.0], [0.0, 0.0, 23.9904]], "boundary_at_z_A": 12.0, "symbols": "Ru Ru Ru Ru Ru Ru Ru Ru Ru Ru Ru Ru Ru Ru Ru Ru Ru Ru Ru Ru Ru Ru Ru Ru Ru Ru Ru Ru Ru Ru Ru Ru Ru Ru Ru Ru Ru Ru Ru Ru Ru Ru Ru Ru Ru Ru Ru Ru Ru Ru Ru Ru Ru Ru Ru Ru Ru Ru Ru Ru Ru Ru Ru Ru Ru Ru Ru Ru Ru Ru Ru Ru Ru Ru Ru Ru Ru Ru Ru Ru Ru Ru Ru Ru Ru Ru Ru Ru Ru Ru Ru Ru Ru Ru Ru Ru Ru Ru Ru Ru Ru Ru Ru Ru Ru Ru Ru Ru Ru Ru Ru Ru Ru Ru Ru Ru Ru Ru Ru Ru Ru Ru Ru Ru Ru Ru Ru Ru Ru Ru Ru Ru Ru Ru Ru Ru Ru Ru Ru Ru Ru Ru Ta", "lowest_form_A": [[3.2, 2.25, 0.56], [1.07, 8.08, 0.67], [3.2, 9.56, 0.87], [1.07, 5.43, 0.98], [3.2, 6.9, 1.82], [1.07, 2.8, 1.96], [1.07, 7.67, 22.03], [3.2, 2.03, 22.17], [1.07, 0.56, 23.01], [3.2, 4.69, 23.12], [1.07, 3.2, 23.32], [3.2, 7.13, 23.43], [7.46, 2.25, 0.56], [5.33, 8.08, 0.67], [7.46, 9.56, 0.87], [5.33, 5.43, 0.98], [7.46, 6.9, 1.82], [5.33, 2.8, 1.96], [5.33, 7.67, 22.03], [7.46, 2.03, 22.17], [5.33, 0.56, 23.01], [7.46, 4.69, 23.12], [5.33, 3.2, 23.32], [7.46, 7.13, 23.43], [3.2, 4.31, 2.23], [1.07, 0.18, 2.49], [3.2, 1.63, 3.04], [1.07, 7.27, 3.25], [3.2, 8.78, 3.59], [1.07, 4.67, 3.76], [3.2, 6.13, 4.33], [1.07, 2.03, 4.55], [3.19, 3.54, 4.89], [1.07, 9.17, 5.09], [3.2, 0.9, 5.64], [1.07, 6.52, 5.84], [3.2, 8.04, 6.2], [1.07, 3.9, 6.43], [3.2, 5.39, 6.94], [1.07, 1.28, 7.16], [3.2, 2.78, 7.48], [1.07, 8.44, 7.7], [3.2, 0.16, 8.27], [1.07, 5.75, 8.44], [3.2, 7.29, 8.78], [1.07, 3.16, 9.05], [3.18, 4.61, 9.56], [1.08, 0.5, 9.84], [3.18, 2.04, 10.1], [1.05, 7.65, 10.17], [1.05, 4.85, 11.3], [3.14, 6.46, 11.34], [1.06, 7.53, 12.55], [3.18, 1.72, 12.59], [1.09, 0.23, 12.85], [3.21, 4.36, 13.0], [1.07, 2.92, 13.59], [3.2, 7.0, 13.93], [1.07, 5.47, 14.19], [3.2, 9.6, 14.46], [1.07, 8.14, 15.03], [3.19, 2.49, 15.17], [1.06, 1.0, 15.51], [3.2, 5.1, 15.72], [1.07, 3.6, 16.21], [3.2, 7.73, 16.51], [1.07, 6.22, 16.85], [3.19, 0.59, 17.05], [1.07, 8.85, 17.6], [3.19, 3.22, 17.78], [1.07, 1.71, 18.15], [3.2, 5.82, 18.36], [1.07, 4.34, 18.89], [3.2, 8.45, 19.12], [1.07, 6.95, 19.45], [3.2, 1.3, 19.65], [1.07, 9.57, 20.24], [3.2, 3.93, 20.4], [1.07, 2.43, 20.74], [3.2, 6.52, 20.94], [1.07, 5.07, 21.5], [3.2, 9.19, 21.77], [7.46, 4.31, 2.23], [5.33, 0.18, 2.49], [7.46, 1.63, 3.05], [5.33, 7.27, 3.24], [7.46, 8.78, 3.59], [5.33, 4.67, 3.76], [7.46, 6.14, 4.33], [5.33, 2.03, 4.54], [7.46, 3.53, 4.88], [5.33, 9.17, 5.09], [7.46, 0.9, 5.63], [5.33, 6.53, 5.84], [7.46, 8.04, 6.2], [5.33, 3.92, 6.39], [7.46, 5.39, 6.94], [5.33, 1.28, 7.15], [7.46, 2.78, 7.48], [5.33, 8.46, 7.72], [7.46, 0.15, 8.24], [5.32, 5.76, 8.43], [7.47, 7.28, 8.76], [5.34, 3.19, 8.97], [7.49, 4.62, 9.56], [5.33, 0.52, 9.8], [7.48, 2.02, 10.1], [5.36, 7.63, 10.17], [7.46, 9.14, 11.04], [5.33, 5.05, 11.19], [7.49, 6.5, 11.35], [5.34, 2.6, 11.41], [5.34, 7.48, 12.54], [7.45, 1.74, 12.63], [5.31, 0.26, 12.86], [7.45, 4.39, 13.0], [5.33, 2.9, 13.8], [7.46, 6.99, 13.96], [5.32, 5.48, 14.22], [7.46, 9.6, 14.48], [5.32, 8.16, 15.01], [7.47, 2.49, 15.19], [5.33, 1.0, 15.55], [7.46, 5.1, 15.72], [5.33, 3.61, 16.29], [7.46, 7.73, 16.51], [5.33, 6.22, 16.85], [7.46, 0.59, 17.06], [5.33, 8.85, 17.6], [7.47, 3.21, 17.78], [5.33, 1.71, 18.16], [7.46, 5.82, 18.36], [5.33, 4.34, 18.9], [7.46, 8.45, 19.12], [5.33, 6.95, 19.45], [7.46, 1.3, 19.65], [5.33, 9.57, 20.24], [7.46, 3.93, 20.4], [5.33, 2.43, 20.74], [7.46, 6.52, 20.94], [5.33, 5.07, 21.5], [7.46, 9.19, 21.77], [3.22, 9.14, 11.24]], "top_of_the_easiest_route_A": [[3.2, 2.25, 0.56], [1.07, 8.08, 0.67], [3.2, 9.56, 0.87], [1.07, 5.43, 0.98], [3.2, 6.9, 1.82], [1.07, 2.8, 1.96], [1.07, 7.67, 22.03], [3.2, 2.03, 22.17], [1.07, 0.56, 23.01], [3.2, 4.69, 23.12], [1.07, 3.2, 23.32], [3.2, 7.13, 23.43], [7.46, 2.25, 0.56], [5.33, 8.08, 0.67], [7.46, 9.56, 0.87], [5.33, 5.43, 0.98], [7.46, 6.9, 1.82], [5.33, 2.8, 1.96], [5.33, 7.67, 22.03], [7.46, 2.03, 22.17], [5.33, 0.56, 23.01], [7.46, 4.69, 23.12], [5.33, 3.2, 23.32], [7.46, 7.13, 23.43], [3.19, 4.32, 2.22], [1.06, 0.21, 2.49], [3.19, 1.67, 3.05], [1.06, 7.32, 3.25], [3.19, 8.82, 3.59], [1.06, 4.72, 3.74], [3.19, 6.2, 4.34], [1.06, 2.11, 4.53], [3.18, 3.6, 4.88], [1.06, 9.24, 5.09], [3.18, 0.99, 5.63], [1.05, 6.62, 5.84], [3.18, 8.12, 6.23], [1.05, 4.02, 6.4], [3.18, 5.52, 6.93], [1.05, 1.39, 7.13], [3.18, 2.92, 7.52], [1.05, 8.52, 7.73], [3.18, 0.27, 8.23], [1.05, 5.93, 8.46], [3.16, 7.42, 8.85], [1.04, 3.31, 8.98], [3.19, 4.8, 9.58], [1.05, 0.66, 9.7], [3.19, 2.19, 10.06], [0.91, 7.92, 10.3], [3.2, 9.32, 10.89], [2.25, 7.14, 12.17], [1.06, 2.54, 11.46], [3.24, 1.59, 12.66], [1.11, 0.04, 12.77], [3.23, 4.15, 12.37], [1.08, 2.8, 13.81], [3.28, 6.68, 14.24], [1.09, 5.27, 14.18], [3.22, 9.39, 14.43], [1.07, 7.99, 14.9], [3.22, 2.37, 15.24], [1.09, 0.84, 15.51], [3.21, 4.87, 15.86], [1.07, 3.51, 16.32], [3.21, 7.67, 16.54], [1.08, 6.12, 16.83], [3.22, 0.48, 17.04], [1.08, 8.75, 17.56], [3.21, 3.11, 17.84], [1.08, 1.61, 18.16], [3.22, 5.74, 18.36], [1.08, 4.27, 18.91], [3.21, 8.39, 19.12], [1.08, 6.88, 19.44], [3.21, 1.22, 19.66], [1.07, 9.52, 20.23], [3.21, 3.89, 20.41], [1.07, 2.37, 20.74], [3.2, 6.49, 20.95], [1.07, 5.05, 21.5], [3.2, 9.18, 21.77], [7.46, 4.32, 2.21], [5.32, 0.21, 2.49], [7.45, 1.67, 3.05], [5.32, 7.32, 3.24], [7.45, 8.82, 3.59], [5.32, 4.71, 3.74], [7.45, 6.2, 4.34], [5.32, 2.11, 4.54], [7.45, 3.6, 4.88], [5.31, 9.24, 5.09], [7.45, 0.99, 5.62], [5.31, 6.62, 5.83], [7.44, 8.12, 6.2], [5.31, 4.02, 6.4], [7.44, 5.5, 6.94], [5.31, 1.4, 7.14], [7.44, 2.91, 7.49], [5.31, 8.53, 7.69], [7.43, 0.26, 8.25], [5.29, 5.93, 8.46], [7.43, 7.4, 8.77], [5.33, 3.31, 8.98], [7.42, 4.8, 9.58], [5.3, 0.67, 9.74], [7.44, 2.15, 10.05], [5.34, 7.85, 10.22], [7.41, 9.37, 10.92], [5.31, 5.23, 11.1], [7.34, 6.77, 11.44], [5.33, 2.6, 11.45], [4.84, 7.33, 12.53], [7.46, 1.56, 12.67], [5.41, -0.08, 12.67], [7.43, 4.14, 12.5], [5.34, 2.78, 13.81], [7.5, 6.81, 13.8], [5.4, 5.26, 14.17], [7.51, 9.43, 14.39], [5.43, 8.03, 14.96], [7.48, 2.36, 15.21], [5.34, 0.82, 15.51], [7.48, 4.97, 15.76], [5.37, 3.5, 16.32], [7.48, 7.63, 16.49], [5.36, 6.12, 16.83], [7.48, 0.48, 17.04], [5.34, 8.76, 17.59], [7.48, 3.13, 17.81], [5.35, 1.6, 18.15], [7.48, 5.74, 18.34], [5.34, 4.27, 18.9], [7.48, 8.38, 19.1], [5.34, 6.88, 19.44], [7.47, 1.23, 19.66], [5.34, 9.52, 20.23], [7.47, 3.89, 20.41], [5.33, 2.37, 20.74], [7.47, 6.49, 20.95], [5.33, 5.05, 21.5], [7.46, 9.18, 21.76], [1.03, 5.17, 11.17]]}, "notes_on_the_results": {"doubts": ["For Ta as an interstitial, or on a site beside an interstitial Ru atom, at the boundary: its highest hop along [0001] moves 4 atoms at once, by 9.0 Å in all, in a cell only 8.5 Å wide, so its barrier may depend on that width.", "For Ta as an interstitial, or on a site beside an interstitial Ru atom, at the boundary: its highest hop along [5-720] moves 4 atoms at once, by 7.9 Å in all, in a cell only 8.5 Å wide, so its barrier may depend on that width."]}, "run_times": ["search for forms and paths on the learned potential PET-MAD, 24 runs (95 to 145 atoms): 1 to 4,770 s each on 8 vCPUs (AMD EPYC, Intel Xeon).", "search for forms and paths on the learned potential PET-MAD, 2 runs (143 to 145 atoms): 2,590 to 2,783 s each on 16 vCPUs (AMD EPYC, Intel Xeon).", "force constants on the learned potential PET-MAD, from which DFT's optimiser starts, 22 runs (143 to 145 atoms): 36 to 205 s each on 8 vCPUs (AMD EPYC, Intel Xeon).", "r²SCAN relaxations of forms, paths and saddles in the DFT code, 27 runs (143 to 145 atoms): 13 to 148 s each on one H100.", "r²SCAN single point, with a search for lower electronic states, in the DFT code, 22 runs (143 to 145 atoms): 51 to 66 s each on one H100.", "PBEsol stresses of the perfect crystal, for its lattice, in the DFT code (2 atoms): 13 s on 16 vCPUs (AMD EPYC).", "PBEsol single point, with a search for lower electronic states, in the DFT code, 9 runs (143 to 145 atoms): 23 to 28 s each on one H100.", "RPBE stresses of the perfect crystal, for its lattice, in the DFT code (2 atoms): 13 s on 16 vCPUs (AMD EPYC).", "RPBE single point, with a search for lower electronic states, in the DFT code, 9 runs (143 to 145 atoms): 24 to 27 s each on one H100.", "r²SCAN single point, with a search for lower electronic states, in the DFT code (144 atoms): 60 s on one H200.", "PBEsol single point, with a search for lower electronic states, in the DFT code (144 atoms): 22 s on one H200.", "RPBE single point, with a search for lower electronic states, in the DFT code (144 atoms): 25 s on one H200.", "r²SCAN relaxations of forms, paths and saddles in the DFT code, 8 runs (95 to 96 atoms): 179 to 795 s each on 8 vCPUs (AMD EPYC).", "r²SCAN single point, with a search for lower electronic states, in the DFT code, 10 runs (95 to 96 atoms): 510 to 956 s each on 8 vCPUs (AMD EPYC).", "PBEsol single point, with a search for lower electronic states, in the DFT code, 6 runs (95 to 96 atoms): 238 to 332 s each on 8 vCPUs (AMD EPYC).", "RPBE single point, with a search for lower electronic states, in the DFT code, 6 runs (95 to 96 atoms): 251 to 318 s each on 8 vCPUs (AMD EPYC)."]}